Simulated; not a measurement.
{"title": "Cr dissolved in IrAl", "series": ["Cr in intermetallic compounds, on a host atom's site", "Guests in IrAl, on the Al site", "Guests in IrAl, on the Ir site"], "method": "Plane-wave PAW DFT in our DFT code, in a neutral periodic cell of the ideal crystal, of fixed size, at 0 K, with no zero-point energy or spin–orbit coupling. The learned potential PET-OMat-S 1.0 proposed starting structures, and gives none of the values. r²SCAN relaxed them with quicker settings: a 2×2×2 k-mesh, a smearing of 0.2 eV, coarser grids, larger cores for a host's late metals, and plane waves that fade out around 390 eV. r²SCAN's energies are single points at those structures, on a 5×5×5 mesh (interpolated from a coarser one) with that cutoff at 570 eV and a search for lower electronic and magnetic states, and are extrapolated from a smearing of 0.1 eV to none. PBEsol, RPBE and optB86b-vdW gave single points on the coarse mesh, with spin only where r²SCAN has moments and with those structures stretched to each one's own lattice, and take r²SCAN's correction for the mesh.", "definitions": "A solution energy is that of putting one guest atom in the crystal, and is positive where that costs energy. The guest comes from body-centred cubic Cr, begun antiferromagnetic, whose atoms' moments, in μB, are 2.5 in r²SCAN, 0.0 in PBEsol, 1.4 in RPBE and 0.8 in optB86b-vdW. A removed host atom joins its own pure element (face-centred cubic Ir; face-centred cubic Al), so energies for different sites aren't for one equilibrium. A relaxation volume is by how much the defect would swell a free crystal, from the cell's pressure. The strain energy is roughly what that swelling would take off the solution energy, and hasn't been taken off.", "known_errors": "These solution energies haven't been checked against measurements. In tests, a final mesh 1.6 times as dense moved 9 solution energies by 0.03 eV on average (0.9% of their size, and 0.06 eV at most). Cells of twice the size moved 15 solution energies by 0.05 eV on average (1.4% of their size, and 0.19 eV at most). VASP in our DFT code's place moved 9 solution energies by 0.01 eV on average (0.3% of their size, and 0.03 eV at most).", "host": {"name": "IrAl", "structure": "CsCl type", "space_group": "Pm-3m (221)", "r²SCAN lattice constants, Å": [2.994, 2.994, 2.994], "r²SCAN bulk modulus, GPa": 250, "supercell": "108 sites, at least 12.7 Å from their images", "formation energy, eV per atom": {"r²SCAN": -1.04, "PBEsol": -0.93, "RPBE": -0.92, "optB86b-vdW": -0.93}, "r²SCAN mean Bader charges, e": {"Ir": -2.33, "Al": 2.33}}, "sites": {"on the Ir site": {"solution energy, eV": {"against pure Ir": {"r²SCAN": 1.6, "PBEsol": 1.42, "RPBE": 1.4, "optB86b-vdW": 1.34}}, "agreement": "r²SCAN, PBEsol, RPBE and optB86b-vdW put it from 1.34 to 1.60 eV, a spread of 16% of r²SCAN's value.", "in r²SCAN": {"guest's nearest atoms' distances, Å": {"Al": [2.53, 2.53, 2.53, 2.53, 2.56, 2.56, 2.56, 2.56], "Ir": [3.0, 3.0, 3.02, 3.02, 3.02, 3.02]}, "guest's Bader charge, e": -0.62, "guest's Bader volume, Å³": 14.9, "guest's moment, μB": 0.97, "relaxation volume, Å³": -1.7, "those distances in the perfect crystal, Å": {"Al": [2.59, 2.59, 2.59, 2.59, 2.59, 2.59, 2.59, 2.59], "Ir": [2.99, 2.99, 2.99, 2.99, 2.99, 2.99]}, "guest's distance from the site, Å": 0.0, "largest move of a host atom, Å": 0.06, "strain energy of the fixed cell, eV": 0.0, "atoms around the guest (x y z from it, Å)": "Al 1.46 -1.46 -1.45; Al -1.46 1.46 1.46; Al -1.46 1.46 -1.45; Al 1.46 -1.46 1.46; Al 1.49 1.49 1.47; Al -1.49 -1.49 -1.47; Al 1.49 1.49 -1.47; Al -1.49 -1.49 1.47; Ir 0.00 0.00 -3.00; Ir 0.00 0.00 3.00; Ir 3.02 0.00 0.00; Ir -3.02 0.00 0.00; Ir 0.00 3.02 0.00; Ir 0.00 -3.02 0.00"}}, "on the Al site": {"solution energy, eV": {"against pure Al": {"r²SCAN": 1.6, "PBEsol": 1.96, "RPBE": 1.61, "optB86b-vdW": 1.8}}, "agreement": "r²SCAN, PBEsol, RPBE and optB86b-vdW put it from 1.60 to 1.96 eV, a spread of 22% of r²SCAN's value.", "in r²SCAN": {"guest's nearest atoms' distances, Å": {"Ir": [2.62, 2.62, 2.62, 2.62, 2.62, 2.62, 2.62, 2.62], "Al": [2.97, 2.97, 2.97, 2.97, 2.98, 2.98]}, "guest's Bader charge, e": 1.01, "guest's Bader volume, Å³": 9.0, "guest's moment, μB": 3.04, "relaxation volume, Å³": 1.4, "those distances in the perfect crystal, Å": {"Ir": [2.59, 2.59, 2.59, 2.59, 2.59, 2.59, 2.59, 2.59], "Al": [2.99, 2.99, 2.99, 2.99, 2.99, 2.99]}, "guest's distance from the site, Å": 0.0, "largest move of a host atom, Å": 0.03, "strain energy of the fixed cell, eV": 0.0, "atoms around the guest (x y z from it, Å)": "Ir -1.51 1.51 1.52; Ir -1.51 1.51 -1.52; Ir 1.51 -1.51 -1.52; Ir -1.51 -1.51 1.52; Ir -1.51 -1.51 -1.52; Ir 1.51 1.51 -1.52; Ir 1.51 1.51 1.52; Ir 1.51 -1.51 1.52; Al -2.97 0.00 0.00; Al 2.97 0.00 0.00; Al 0.00 -2.97 0.00; Al 0.00 2.97 0.00; Al 0.00 0.00 2.98; Al 0.00 0.00 -2.98"}}}, "notes_on_the_results": {"doubts": ["In r²SCAN this ideal crystal would gain by forming vacancies at any chemical potentials, so a real one probably differs from it, and nothing is given for an equilibrium."]}, "run_times": ["r²SCAN relaxation of the perfect supercell, in our DFT code (108 atoms): 48 s on 16 vCPUs (AMD EPYC).", "r²SCAN single points at the full cutoff, on the fine mesh with a search for lower electronic states, and on the coarse mesh, in our DFT code, 3 runs (108 atoms): 35 to 136 s each on one H100.", "single points in PBEsol, RPBE, optB86b-vdW, in our DFT code, 3 runs (108 atoms): 11 to 45 s each on one H100.", "relaxations of a reference crystal or molecule in each functional, in our DFT code, 8 runs (1 to 2 atoms): 6 to 27 s each on 8 vCPUs (AMD EPYC, AMD EPYC 9755).", "a search for single sites' forms with the learned potential PET-OMat-S 1.0, which only proposes structures, 2 runs (108 atoms): 32 to 34 s each on 4 vCPUs (Intel Xeon).", "r²SCAN relaxations of one site, in our DFT code, 2 runs (108 atoms): 161 to 741 s each on 8 vCPUs (AMD EPYC 9755)."]}